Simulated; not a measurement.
{"series": "Adsorption of pyridine on rutile SnO₂(110)", "what_changes": "how the surface is ended", "about": "These values are gathered from the members' own records, and the series may have further members that aren't given here. A pair of members is compared in the methods that have both. The methods disagree on it if two put it in opposite orders, each by more than any stated margin, and it's otherwise too close to tell if one is within that margin. Signs are counted likewise. A percentage is null where the mean size is within the margin. Agreement between methods doesn't show that they're right.", "quantities": [{"quantity": "adsorption energy, in eV", "methods_and_checks": ["Plane-wave PAW DFT, with one adsorbate in a periodic slab's cell. A learned potential proposed the poses, r²SCAN+rVV10 relaxed the best, and the other functionals took its lowest structure, which they relaxed again on metals and left as it was elsewhere, so another form may be lower in them. Each value is for the lowest structure found in which the adsorbate stays whole, counted from the clean slab and the free adsorbate, and is negative for binding. A member that reacted in every start, or in effect in its lowest structure, is missing. Reactions weren't searched for and no barrier was calculated, so a member with no remark on a lower product may be only metastable too. Members can also differ in their cell, as each one's coverage shows, and unlike surfaces in their slab's thickness and in how fully they're ended."], "members": [{"member": "bare rutile SnO₂(110)", "note": "0.8 per nm²; N bonded to the surface's Sn at 2.25 Å", "r²SCAN+rVV10": -2.06, "rev-vdW-DF2": -1.79, "RPBE-D3": -1.63, "HSE06-D3": -2.07, "ωB97M-V": -2.14}, {"member": "fluorinated rutile SnO₂(110), with 4.7 terminal F and 4.7 bridging F per nm²", "note": "0.8 per nm²; N bonded to the surface's Sn at 2.28 Å; its class is unchecked against measurements", "r²SCAN+rVV10": -1.25, "rev-vdW-DF2": -1.08, "RPBE-D3": -0.86, "HSE06-D3": -1.2, "ωB97M-V": -1.24}, {"member": "hydroxylated rutile SnO₂(110), with 4.7 terminal OH and 4.7 bridging OH per nm²", "note": "0.8 per nm²; hydrogen-bonded; its class is unchecked against measurements", "r²SCAN+rVV10": -0.74, "rev-vdW-DF2": -0.68, "RPBE-D3": -0.66, "HSE06-D3": -0.78, "ωB97M-V": -0.72}], "agreement": {"margin": 0.05, "all methods": {"on_each_member's_sign": {"agree": 3, "disagree": 0}, "on_each_pair's_order": {"agree": 3, "disagree": 0}}, "rev-vdW-DF2 against r²SCAN+rVV10": {"on_each_member's_sign": {"agree": 3, "disagree": 0}, "on_each_pair's_order": {"agree": 3, "disagree": 0}, "mean_difference": 0.167, "mean_absolute_difference_as_percent_of_the_mean_size": 12.3, "mean_absolute_difference_in_changes_between_members_as_percent_of_their_mean_size": 15.9}, "RPBE-D3 against r²SCAN+rVV10": {"on_each_member's_sign": {"agree": 3, "disagree": 0}, "on_each_pair's_order": {"agree": 3, "disagree": 0}, "mean_difference": 0.3, "mean_absolute_difference_as_percent_of_the_mean_size": 22.2, "mean_absolute_difference_in_changes_between_members_as_percent_of_their_mean_size": 26.5}, "HSE06-D3 against r²SCAN+rVV10": {"on_each_member's_sign": {"agree": 3, "disagree": 0}, "on_each_pair's_order": {"agree": 3, "disagree": 0}, "mean_difference": 0.0, "mean_absolute_difference_as_percent_of_the_mean_size": 2.5, "mean_absolute_difference_in_changes_between_members_as_percent_of_their_mean_size": 6.8}, "ωB97M-V against r²SCAN+rVV10": {"on_each_member's_sign": {"agree": 3, "disagree": 0}, "on_each_pair's_order": {"agree": 3, "disagree": 0}, "mean_difference": -0.0167, "mean_absolute_difference_as_percent_of_the_mean_size": 2.7, "mean_absolute_difference_in_changes_between_members_as_percent_of_their_mean_size": 7.6}}}]}